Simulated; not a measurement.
{"property": "nucleation of a metal on a surface: a small cluster, flat against heaped", "metal": "W", "atoms": 6, "substrate": "α-cristobalite SiO₂(101) with 4.9 single silanols per nm²", "series": ["W clusters on α-cristobalite SiO₂(101) with 4.9 single silanols per nm², by the number of atoms", "Clusters of 6 atoms on α-cristobalite SiO₂(101) with 4.9 single silanols per nm², by the metal", "Clusters of 6 W atoms, by the substrate"], "slab": "The slab was cut from the bulk crystal, with two sheets of tetrahedra. Its lowest layers are held at the bulk's places, and their cut bonds are capped with H. Its top was annealed with the learned potential PET-MAD-S 1.6, and r²SCAN+rVV10 then chose among several forms. Its cell has 112 atoms.", "method": "Plane-wave PAW DFT, with a dipole correction, a 2×2 k-mesh and 0.03 eV of Gaussian smearing, from which the energies are extrapolated to none. r²SCAN+rVV10 (cutoff 570 eV) chose the structures. PBEsol (510 eV) and rev-vdW-DF2 (510 eV) relaxed those again wherever they give a value, with no wider search. All are on r²SCAN+rVV10's lattice. HSE06+D3(BJ) (510 eV) gives single points on r²SCAN+rVV10's structures. In the DFT code each final energy had a search for lower electronic states with collinear spins, which doesn't try every magnetic order. There is no spin–orbit, zero-point or thermal term, and no vibrations were calculated. The free atom is in each method's lowest state, which needn't be the real atom's.", "search": "The learned potentials PET-MAD-S v1.6.0 and PET-OMat-S v1.0.0 (with D3) and a third one relaxed 594 random, grown and altered starts, some of them as deep as the lone adatom, and any that split or came within 4.3 Å of its periodic image was dropped. r²SCAN+rVV10 at 450 eV on a 1×1 k-mesh shifted off Γ began to relax 28 of their low structures, and went on with 11, of which 5 had the full settings. A potential also chose some of the relaxations' steps, but every structure here ends on DFT's own forces (at most 0.06 eV/Å, or 0.08 in the other relaxed methods). rev-vdW-DF2's values for the lone adatom are from another structure, which another search had chosen, and which is 0.19 eV lower in that method. The lone adatom was relaxed from a structure that another search had found.", "definitions": "A cluster is heaped if an atom sits on top of others, or stands over 1.2 Å above one and clearly further from the slab, so an upright one counts. Any other is called flat, and can be tilted, puckered or even three-dimensional. Either may be a saddle. One under which a bond of the slab has parted counts apart, as reacted. Reactions, alloying and defects weren't searched for. But for their difference, the energies are of the lower of flat and heaped, and a positive binding is a gain.", "known_errors": "This method missed our own marks against measurements. In r²SCAN+rVV10, dimers' binding on metals had a median error of 47% (0.09 eV; always guessing the measured median gives 34%), too strong in 6 of 14, with the right sign in 10 of 11 changes over 0.1 eV. Lone atoms' binding, nearly all on metals, had a median error of 26% (0.53 eV; always guessing the measured median gives 15%), too strong in 21 of 26, with the right sign in 48 of 62 changes over 0.1 eV. Whether the flat cluster of six is the lower gave the observed wetting in 50 of 59 pairs, and wrongly said 'wets' in 9 and 'does not wet' in 0, while guessing that metals alone are wetted gets 50. No nitride, silica or passivated face was among these. A search of twice the effort from another seed, on 25 random pairs of this sort, ended over 0.1 eV lower for 8 of 129 structures and as much higher for 1 (by at most 1.2 eV, or 11% of that one's binding against free atoms). It found 6 forms that the first hadn't, and missed 3. With a denser mesh (and a metal one layer thicker) or a wider sheet, the binding per atom of 12 clusters of four against free atoms moved by at most 0.09 eV (2%). Heaped less flat moved by at most 0.11 eV (10% of its mean size), but for one case whose new search missed the lowest heap, by 2.0 eV.", "doubts": ["Some of these results are doubtful; see the notes after them."], "energies_eV": {"binding per atom, against lone adatoms": {"r²SCAN+rVV10": 4.27, "rev-vdW-DF2": 4.82, "HSE06+D3(BJ)": 4.12}, "binding of the last atom, against a lone adatom": {"r²SCAN+rVV10": 5.53, "rev-vdW-DF2": 6.13}, "energy per atom over the bulk metal": {"r²SCAN+rVV10": 3.6, "PBEsol": 3.44, "rev-vdW-DF2": 3.31}, "binding per atom, against free atoms": {"r²SCAN+rVV10": 4.75, "PBEsol": 5.71, "rev-vdW-DF2": 5.42, "HSE06+D3(BJ)": 4.56}, "binding against two clusters, of 4 and 2 atoms": {"r²SCAN+rVV10": 7.6, "HSE06+D3(BJ)": 7.57}, "binding against two clusters, of 3 and 3 atoms": {"r²SCAN+rVV10": 8.68, "PBEsol": 8.66, "rev-vdW-DF2": 7.87}}, "agreement_on_the_sign": {"binding per atom, against lone adatoms": "all 3 methods agree"}, "forms_not_found": {"flat": "Of the flat structures that r²SCAN+rVV10 followed, 5 became heaped and 2 reacted with the surface."}, "reacted_over_the_lowest_intact_in_r²SCAN+rVV10_eV": -4.19, "structures_in_r²SCAN+rVV10": {"surface_cell_ang": [[12.86, 0.0], [-2.05, 12.69]], "heaped": {"shape": "three-dimensional", "raised_atoms": 3, "distances_between_neighbours_ang": [2.35, 2.38, 2.39, 2.4, 2.42, 2.47, 2.51, 2.54, 2.6, 2.67, 2.74, 2.81], "each_atom's_nearest_in_the_slab_ang": ["H 3.54", "O 4.50", "O 2.12", "O 2.23", "O 2.13", "O 4.32"], "heights_over_the_clean_slab's_highest_atom_but_H_ang": [3.28, 3.37, 0.73, 1.26, 1.34, 2.72], "largest_move_of_a_slab_atom_but_H_ang": 1.19, "bader_charge_e": 0.92, "atoms'_Hirshfeld_moments_muB": [0.0, 0.4, -0.2, -0.3, 0.0, 0.1], "moment_of_the_cell_muB": 0.0, "highest_filled_and_lowest_empty_level_on_the_mesh_from_the_vacuum_eV": [-3.51, -2.97], "binding_within_the_cluster_lifted_off_and_frozen_eV": 24.89, "binding_of_that_frozen_cluster_to_the_slab_eV": 3.63, "distance_to_its_periodic_image_ang": 9.9, "atoms_from_its_middle_ang": ["W -0.34 -1.32 1.16", "W -0.76 1.02 1.25", "W 0.18 1.20 -1.39", "W 0.96 -1.23 -0.86", "W -1.54 -0.29 -0.78", "W 1.51 0.62 0.61"], "nearest_slab_atoms_ang": ["O -0.07 1.81 -3.40", "O -2.87 -0.48 -2.43", "O 2.09 -2.80 -1.97", "Si -1.53 0.64 -3.22", "H -2.86 -1.40 -2.74", "H -1.16 -2.89 -1.90", "H 2.07 -3.74 -1.77", "O 1.12 -1.45 -3.96", "Si 2.39 -2.33 -3.55"]}, "reacted": {"shape": "three-dimensional", "distances_between_neighbours_ang": [2.37, 2.38, 2.41, 2.41, 2.43, 2.44, 2.45, 2.49, 2.56, 2.79, 2.84, 2.89], "each_atom's_nearest_in_the_slab_ang": ["H 1.92, O 1.97", "H 1.98", "O 1.97", "H 1.87", "O 2.14", "H 1.88"], "heights_over_the_clean_slab's_highest_atom_but_H_ang": [1.32, 3.63, 1.21, 3.88, 1.76, 3.14], "slab_bonds_parted": {"H–O": 2}, "largest_move_of_a_slab_atom_but_H_ang": 0.87, "bader_charge_e": 2.25, "atoms'_Hirshfeld_moments_muB": [0.0, 0.0, 0.0, 0.0, 0.0, 0.0], "moment_of_the_cell_muB": 0.0, "highest_filled_and_lowest_empty_level_on_the_mesh_from_the_vacuum_eV": [-4.08, -2.96], "distance_to_its_periodic_image_ang": 10.5, "atoms_from_its_middle_ang": ["W 0.92 -1.02 -1.18", "W -1.18 0.73 1.14", "W -1.18 0.44 -1.28", "W 1.09 0.06 1.39", "W 0.94 1.35 -0.73", "W -0.60 -1.56 0.65"], "nearest_slab_atoms_ang": ["H 0.33 1.63 2.05", "H -0.50 -2.31 -1.06", "O 1.84 -1.89 -2.68", "O -2.11 1.31 -2.79", "O 2.12 2.34 -2.22", "H 3.00 2.59 -1.92", "Si -2.00 0.81 -4.31", "O -1.10 -0.53 -4.41"]}}, "states_in_HSE06+D3(BJ)": {"heaped": {"moment_of_the_cell_muB": 0.0, "highest_filled_and_lowest_empty_level_on_the_mesh_from_the_vacuum_eV": [-3.65, -2.73]}, "clean slab": {"band_edges_from_the_vacuum_on_a_2x2_mesh_through_Gamma_eV": [-9.17, -1.4]}}, "lone_adatom": {"binding_against_the_free_atom_eV": {"r²SCAN+rVV10": 0.49, "rev-vdW-DF2": 0.6, "HSE06+D3(BJ)": 0.45}, "in_r²SCAN+rVV10": {"each_atom's_nearest_in_the_slab_ang": ["O 2.43, H 2.44, O 2.74"], "heights_over_the_clean_slab's_highest_atom_but_H_ang": [0.82], "largest_move_of_a_slab_atom_but_H_ang": 0.34, "bader_charge_e": 0.17, "atoms'_Hirshfeld_moments_muB": [5.3], "moment_of_the_cell_muB": 6.0, "highest_filled_and_lowest_empty_level_on_the_mesh_from_the_vacuum_eV": [-3.68, -2.03]}}, "free_atom's_unpaired_electrons": {"r²SCAN+rVV10": 6.0, "PBEsol": 6.0, "rev-vdW-DF2": 6.0, "HSE06+D3(BJ)": 6.0}, "bulk_metal_cohesive_energy_eV": {"r²SCAN+rVV10": 8.35, "PBEsol": 9.14, "rev-vdW-DF2": 8.73}, "clean_slab_in_r²SCAN+rVV10": {"band_edges_from_the_vacuum_on_a_2x2_mesh_through_Gamma_eV": [-8.31, -1.59]}, "other_runs": "Those of the lone adatom, the clean slab and the other references are in this pair's record of two atoms, and each smaller cluster's in its own.", "notes_on_the_results": {"doubts": ["Under the heaped cluster of 5, a slab atom over 4.5 Å away moved by 0.8 Å, so its energy may include a change of the surface itself.", "Under the heaped cluster, a slab atom over 4.5 Å away moved by 0.5 Å, so its energy may include a change of the surface itself.", "With 1, 2, 3, 4, 5 and 6 W a reacted structure lies lower in r²SCAN+rVV10, so the intact ones that the energies use are only metastable.", "The program questioned the state or energy of the lone adatom in HSE06+D3(BJ) (dispersion_reference_change)."]}, "run_times": ["relaxations with a learned potential, and not DFT, 5 runs (118 atoms): 1 to 49 s each on one shared H100.", "search for a cluster's structures on the learned potential PET-MAD-S v1.6.0 (118 atoms): 1,280 s on 8 vCPUs (AMD EPYC).", "search for a cluster's structures on the learned potential PET-OMat-S v1.0.0 (118 atoms): 868 s on 8 vCPUs (AMD EPYC).", "r²SCAN+rVV10 points of a first look at a cluster, in the DFT code, 12 runs (118 atoms): 219 to 505 s each on 8 vCPUs (AMD EPYC).", "r²SCAN+rVV10 points of a first look at a cluster (first steps chosen on PET-OMat-S v1.0.0, corrected to them), in the DFT code, 4 runs (118 atoms): 270 to 604 s each on 8 vCPUs (AMD EPYC).", "r²SCAN+rVV10 points of a first look at a cluster (first steps chosen on PET-MAD-S v1.6.0, corrected to them), in the DFT code, 2 runs (118 atoms): 237 to 245 s each on 8 vCPUs (AMD EPYC).", "r²SCAN+rVV10 points that relax a cluster, in the DFT code, 7 runs (118 atoms): 59 to 604 s each on 8 vCPUs (AMD EPYC).", "r²SCAN+rVV10 points that relax a cluster (first steps chosen on PET-OMat-S v1.0.0, corrected to them), in the DFT code (118 atoms): 1,981 s on 8 vCPUs (AMD EPYC).", "r²SCAN+rVV10 points that relax a cluster, with the search for lower states, in the DFT code, 6 runs (118 atoms): 255 to 1,990 s each on 16 vCPUs (AMD EPYC).", "search for a cluster's structures at the lone adatom's depth, on the learned potential PET-MAD-S v1.6.0 (118 atoms): 375 s on 16 vCPUs (Intel Xeon).", "search for a cluster's structures at the lone adatom's depth, on the learned potential PET-OMat-S v1.0.0 (118 atoms): 536 s on 16 vCPUs (AMD EPYC).", "r²SCAN+rVV10 points of a first look at a cluster (first steps chosen on PET-MAD-S v1.6.0, corrected to them), in the DFT code, 5 runs (118 atoms): 37 to 58 s each on one H100.", "r²SCAN+rVV10 points of a first look at a cluster (first steps chosen on PET-OMat-S v1.0.0, corrected to them), in the DFT code, 5 runs (118 atoms): 25 to 46 s each on one H100.", "r²SCAN+rVV10 points that relax a cluster (first steps chosen on PET-MAD-S v1.6.0, corrected to them), in the DFT code, 2 runs (118 atoms): 35 to 89 s each on one H100.", "r²SCAN+rVV10 points that relax a cluster (first steps chosen on PET-OMat-S v1.0.0, corrected to them), in the DFT code (118 atoms): 126 s on one H100.", "r²SCAN+rVV10 points that relax a cluster, with the search for lower states (first steps chosen on PET-MAD-S v1.6.0, corrected to them), in the DFT code (118 atoms): 155 s on one H100.", "r²SCAN+rVV10 points that relax a cluster, with the search for lower states, in the DFT code (118 atoms): 88 s on one H100.", "PBEsol points that relax a cluster, with the search for lower states, in the DFT code (118 atoms): 381 s on 16 vCPUs (AMD EPYC).", "rev-vdW-DF2 points that relax a cluster, with the search for lower states, in the DFT code (118 atoms): 405 s on 16 vCPUs (AMD EPYC).", "HSE06+D3(BJ) single point of a cluster on its slab, with the search for lower states, in the DFT code (118 atoms): 69 s on one H200.", "r²SCAN+rVV10 single points of a cluster lifted off its slab, with the search for lower states, in the DFT code (6 atoms): 247 s on 8 vCPUs (AMD EPYC)."]}